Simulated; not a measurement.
{"property": "nucleation of a metal on a surface: a small cluster, flat against heaped", "metal": "W", "atoms": 3, "substrate": "W(110)", "series": ["W clusters on W(110), by the number of atoms", "Clusters of 3 atoms on W(110), by the metal", "Clusters of 3 W atoms, by the substrate"], "slab": "The slab was cut from the bulk crystal, and its lowest 48 atoms are held. Its cell has 96 atoms.", "method": "Plane-wave PAW DFT, with a dipole correction, a 3×3 k-mesh and 0.15 eV of Gaussian smearing, from which the energies are extrapolated to none. r²SCAN+rVV10 (cutoff 450 eV) chose the structures. RPBE (420 eV) and PBEsol (420 eV) relaxed those again wherever they give a value, with no wider search. Each of these has its own lattice constant. In the DFT code each final energy had a search for lower electronic states with collinear spins, which doesn't try every magnetic order. There is no spin–orbit, zero-point or thermal term, and no vibrations were calculated. The free atom is in each method's lowest state, which needn't be the real atom's.", "search": "The learned potentials PET-MAD-S v1.6.0 and PET-OMat-S v1.0.0 (with D3) relaxed 200 random, grown and altered starts, and any that split or came within 4.3 Å of its periodic image was dropped. r²SCAN+rVV10 at 450 eV on a 2×2 k-mesh shifted off Γ began to relax 5 of their low structures, and went on with 2, of which 1 had the full settings. A potential also chose some of the relaxations' steps, but every structure here ends on DFT's own forces (at most 0.06 eV/Å, or 0.08 in the other relaxed methods).", "definitions": "A cluster is heaped if an atom sits on top of others, or stands over 1.2 Å above one and clearly further from the slab, so an upright one counts. Any other is called flat, and can be tilted, puckered or even three-dimensional. Either may be a saddle. One under which a bond of the slab has parted counts apart, as reacted. Reactions, alloying and defects weren't searched for. But for their difference, the energies are of the lower of flat and heaped, and a positive binding is a gain.", "known_errors": "This method missed our own marks against measurements. In r²SCAN+rVV10, dimers' binding on metals had a median error of 47% (0.09 eV; always guessing the measured median gives 34%), too strong in 6 of 14, with the right sign in 10 of 11 changes over 0.1 eV. Lone atoms' binding, nearly all on metals, had a median error of 26% (0.53 eV; always guessing the measured median gives 15%), too strong in 21 of 26, with the right sign in 48 of 62 changes over 0.1 eV. Whether the flat cluster of six is the lower gave the observed wetting in 50 of 59 pairs, and wrongly said 'wets' in 9 and 'does not wet' in 0, while guessing that metals alone are wetted gets 50. No nitride, silica or passivated face was among these. A search of twice the effort from another seed, on 25 random pairs of this sort, ended over 0.1 eV lower for 8 of 129 structures and as much higher for 1 (by at most 1.2 eV, or 11% of that one's binding against free atoms). It found 6 forms that the first hadn't, and missed 3. With a denser mesh (and a metal one layer thicker) or a wider sheet, the binding per atom of 12 clusters of four against free atoms moved by at most 0.09 eV (2%). Heaped less flat moved by at most 0.11 eV (10% of its mean size), but for one case whose new search missed the lowest heap, by 2.0 eV.", "energies_eV": {"binding per atom, against lone adatoms": {"r²SCAN+rVV10": 0.23, "RPBE": 0.2, "PBEsol": 0.3}, "binding of the last atom, against a lone adatom": {"r²SCAN+rVV10": 0.45, "RPBE": 0.39, "PBEsol": 0.54}, "energy per atom over the bulk metal": {"r²SCAN+rVV10": 1.23, "RPBE": 1.03, "PBEsol": 1.22}, "binding per atom, against free atoms": {"r²SCAN+rVV10": 7.12, "RPBE": 6.63, "PBEsol": 7.92}}, "agreement_on_the_sign": {"binding per atom, against lone adatoms": "all 3 methods agree"}, "forms_not_found": {"heaped": "The potentials' search gave no heaped structure, so DFT tried none."}, "structures_in_r²SCAN+rVV10": {"surface_cell_ang": [[10.95, -7.74], [7.3, 10.33]], "flat": {"shape": "planar", "raised_atoms": 0, "distances_between_neighbours_ang": [2.61, 2.61], "each_atom's_nearest_in_the_slab_ang": ["W 2.46, W 2.58", "W 2.47, W 2.51", "W 2.47, W 2.51"], "heights_over_the_clean_slab's_highest_atom_but_H_ang": [2.01, 1.97, 1.97], "largest_move_of_a_slab_atom_but_H_ang": 0.1, "bader_charge_e": -0.48, "atoms'_Hirshfeld_moments_muB": [0.0, 0.0, 0.0], "moment_of_the_cell_muB": 0.0, "work_function_eV": 4.3, "binding_within_the_cluster_lifted_off_and_frozen_eV": 5.15, "binding_of_that_frozen_cluster_to_the_slab_eV": 16.23, "distance_to_its_periodic_image_ang": 9.1, "atoms_from_its_middle_ang": ["W -0.56 -0.79 0.03", "W -1.50 1.65 -0.01", "W 2.05 -0.86 -0.01"], "nearest_slab_atoms_ang": ["W 0.32 0.46 -1.90", "W -2.48 0.42 -1.91", "W 1.23 -2.20 -1.91", "W 3.03 0.43 -1.94", "W -0.61 3.00 -1.94", "W -1.51 -2.14 -1.95", "W 3.95 -2.16 -1.89", "W -3.35 3.01 -1.89"]}}, "lone_adatom": {"binding_against_the_free_atom_eV": {"r²SCAN+rVV10": 6.9, "RPBE": 6.43, "PBEsol": 7.63}, "in_r²SCAN+rVV10": {"each_atom's_nearest_in_the_slab_ang": ["W 2.45, W 2.45, W 2.78, W 2.79"], "heights_over_the_clean_slab's_highest_atom_but_H_ang": [1.83], "largest_move_of_a_slab_atom_but_H_ang": 0.13, "bader_charge_e": -0.21, "atoms'_Hirshfeld_moments_muB": [0.0], "moment_of_the_cell_muB": 0.0, "work_function_eV": 4.61}}, "free_atom's_unpaired_electrons": {"r²SCAN+rVV10": 6.0, "RPBE": 6.0, "PBEsol": 6.0}, "bulk_metal_cohesive_energy_eV": {"r²SCAN+rVV10": 8.35, "RPBE": 7.65, "PBEsol": 9.14}, "clean_slab_in_r²SCAN+rVV10": {"work_function_eV": 4.98}, "other_runs": "Those of the lone adatom, the clean slab and the other references are in this pair's record of two atoms, and each smaller cluster's in its own.", "run_times": ["search for a cluster's structures on the learned potential PET-MAD-S v1.6.0 (99 atoms): 263 s on 8 vCPUs (Intel Xeon).", "search for a cluster's structures on the learned potential PET-OMat-S v1.0.0 (99 atoms): 343 s on 8 vCPUs (AMD EPYC).", "r²SCAN+rVV10 points of a first look at a cluster (first steps chosen on PET-MAD-S v1.6.0, corrected to them), in the DFT code, 3 runs (99 atoms): 488 to 757 s each on 16 vCPUs (AMD EPYC).", "r²SCAN+rVV10 points of a first look at a cluster (first steps chosen on PET-OMat-S v1.0.0, corrected to them), in the DFT code, 2 runs (99 atoms): 334 to 434 s each on 16 vCPUs (AMD EPYC).", "r²SCAN+rVV10 points that relax a cluster, with the search for lower states (first steps chosen on PET-MAD-S v1.6.0, corrected to them), in the DFT code (99 atoms): 661 s on 32 vCPUs (AMD EPYC).", "RPBE points that relax a cluster, with the search for lower states (first steps chosen on PET-MAD-S v1.6.0, corrected to them), in the DFT code (99 atoms): 336 s on 32 vCPUs (Intel Xeon).", "PBEsol points that relax a cluster, with the search for lower states (first steps chosen on PET-MAD-S v1.6.0, corrected to them), in the DFT code (99 atoms): 240 s on 32 vCPUs (AMD EPYC).", "r²SCAN+rVV10 single points of a cluster lifted off its slab, with the search for lower states, in the DFT code (3 atoms): 167 s on 8 vCPUs (AMD EPYC)."]}